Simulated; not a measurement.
{"material": "R-3m B₁₃C₂(0001) on Fm-3m K₂SiF₆(111)", "family": "metals on semiconductors and insulators", "design": {"substrate": "K2SiF6", "film": "B13C2", "fit": 1}, "method": "One abrupt interface between two stoichiometric slabs in vacuum, at 0 K, with the film strained to the substrate. Indices are on the axes of each space group's standard setting. Each crystal was relaxed beforehand in r²SCAN+rVV10 in VASP. The learned potential PET-MAD ranked its faces and endings, and with D3 chose the arrangement, and but for magnetic metals and some other magnets set the film's thinning and inner displacements and each slab's far face, which DFT holds as they are. r²SCAN+rVV10 in our DFT code (PAW, 480 eV, dipole correction) relaxed up to 6 Å on each side of the interface, and the same atoms of each slab alone, for up to three pairs of endings. The values are those of the pair with the highest work of separation less the cost of its two cuts, which is the potential's less what the bare slabs gain in DFT. Band edges are those of the unstrained bulk crystals in HSE06, plus any spin–orbit shift from r²SCAN in VASP, lined up by the atoms' potentials in each slab's middle, and followed to the interface along any field there.", "check_against_measurements": {"summary": "The barriers were compared with published measurements on 249 pairs, whatever face was measured and with a pair's two barriers related by its measured gap, and were 0.45 eV off for electrons and 0.53 for holes (root mean square), with the largest misses on wide gaps. Their differences between two substrates under one metal beat predicting none, though for electrons only narrowly without the gaps of over 5 eV, but those between two metals on one substrate didn't: they were 0.44 eV off against 0.38, though 70% of those measured at 0.2 eV or more had the right sign. The works were compared with those of 62 pairs, mostly from liquid drops on ceramics or glass and then raised by 28% (the median by which the solid metals' calculated surface energies exceed their liquids' measured surface tensions), and were 0.76 J/m² too high on average, most of all on nitrides, SiC and diamond, and their differences were worse than predicting none (1.04 against 0.54 J/m²). The dipole is unchecked. Where two metals' barriers were calculated to differ by 0.65 eV or more, the measured difference was typically a third of that, so a ranking of metals is the calculation's, and may not hold in real contacts. The 25 electron barriers that were calculated at 0.6 eV or less, with 1.5 eV or more for holes, were 0.5 eV too low on average. About a fifth of the library was added after this comparison: most of its magnets, ordered alloys and semimetals, every crystal of over 24 atoms, and those with Pr, Nd or a noble gas. Eleven electron barriers with those metals, seven of them Cr's, were then 0.77 eV off, or 0.43 without Cr on BN, which was 2.2 eV too low. Three more were stopped unfinished.", "properties": {"electron barrier": {"bar": "missed, with an error in a change of substrate of 0.63 eV, against a bar of 0.40 and 1.31 for predicting no change", "least_change_taken_as_resolved": "0.65 eV"}, "hole barrier": {"bar": "missed, with an error in a change of substrate of 0.80 eV, against a bar of 0.40 and 1.71 for predicting no change", "least_change_taken_as_resolved": "0.8 eV"}}, "failed": {"a barrier's change between two metals on one substrate": "an error of 0.44 eV, against a bar of 0.40 and 0.38 for predicting no change", "work of separation": "an error in a change of 1.04 J/m², against a bar of 0.45 and 0.54 for predicting no change"}}, "known_limit": "Against measurements of liquid metals on crystals with a gap, this method's works of separation did worse than predicting no change. They are those of ideal, clean faces, and can be many times the measured ones, above all on diamond, SiC and nitrides. Our DFT code often warns that a k-mesh, which is shifted off Γ, lacks the crystal's symmetry. For 107 bulk crystals with that warning, the HSE06 gaps were within 0.1 eV of VASP's. Its effect on the slabs is untested.", "warnings": ["Nothing tests how far the two crystals would react in time, or whether this interface could be grown. Other faces, endings or oxygen contents can give very different values."], "substrate": {"formula": "K2SiF6", "space_group": "Fm-3m", "lattice_lengths_A": [7.905, 7.905, 7.905], "face": "(111)", "cells_in_the_ending": 1, "outer_planes_before_relaxing": "KF₃, Si at 1.1 Å, KF₃ at 2.2 Å", "on_the_relaxed_bare_face": "each element's outermost atom lies at a depth of 0.0 Å for K, 0.1 Å for F and 1.1 Å for Si", "hse06_gap_eV": 10.2, "r2scan_rvv10_gap_without_spin_orbit_coupling_eV": 8.76, "spin_orbit_coupling_included": false, "bare_ionisation_energy_eV": 9.53, "bare_electron_affinity_eV": -0.68}, "film": {"formula": "B13C2", "space_group": "R-3m", "lattice_lengths_A": [5.644, 5.644, 12.078], "face": "(0001)", "cells_in_the_ending": 1, "outer_planes_before_relaxing": "B, B₃ at 0.6 Å, B₃C at 1.6 Å, B₃C at 2.4 Å", "on_the_relaxed_bare_face": "each element's outermost atom lies at a depth of 0.0 Å for B and 1.0 Å for C", "note": "The lattice lengths are the unstrained crystal's, and the bare levels the strained film's.", "bare_work_function_eV": 5.31}, "fit": "1 cell of B₁₃C₂(0001) on 1 of K₂SiF₆(111), with [1-210] along [10-1], in 27.1 Å² and 81 atoms; the film is strained by −1.0% and −1.0% in the plane and +0.6% along its normal", "values": {"electron_barrier_eV": 5.63, "hole_barrier_eV": 4.57, "work_of_separation_J_per_m2": 0.28, "shortest_distance_across_A": 2.84, "interface_dipole_eV": 0.36}, "standard_errors": {"work_of_separation_J_per_m2": 0.02, "electron_barrier_eV": 0.06, "hole_barrier_eV": 0.06, "interface_dipole_eV": 0.05, "shortest_distance_across_A": 0.01}, "definitions": {"electron_barrier_eV": "The substrate's conduction edge less the Fermi level.", "hole_barrier_eV": "The Fermi level less the substrate's valence edge.", "work_of_separation_J_per_m2": "The energy to part the interface into two relaxed slabs, with the film still strained.", "shortest_distance_across_A": "The shortest distance between an atom of the substrate and one of the film.", "interface_dipole_eV": "How far joining raises the film's levels against the substrate's, from where a common vacuum level puts them.", "standard_errors": "Rough allowances for tied endings, a field in a slab, charge in r²SCAN's bands or a semimetal's gap on the k-mesh. They aren't statistical, and leave out the method's own error."}, "search": ["the learned potential PET-MAD, with D3's dispersion, relaxed 48 placings of 3 pairs of endings, and has a work of separation of 0.46 J/m² for this one", "K₂SiF₆ ends, before relaxing and in one cell of its face, in KF₃, Si at 1.1 Å, KF₃ at 2.2 Å", "B₁₃C₂ ends, before relaxing and in one cell of its face, in B, B₃ at 0.6 Å, B₃C at 1.6 Å, B₃C at 2.4 Å"], "other_endings": ["in the same DFT with B₁₃C₂ ending in B₃, B at 0.6 Å, B₃ at 1.3 Å, B₃C at 2.3 Å, which ranks 0.05 J/m² behind: electron barrier 5.51 eV, hole barrier 4.69 eV, dipole +0.45 eV and work of separation 0.23 J/m², with a bare work function of 5.28 eV for B₁₃C₂ and B–F nearest across (its joined cell's furthest atom, of B, moved 1.13 Å)", "in the same DFT with B₁₃C₂ ending in B₃, B₃C at 1.0 Å, B₃C at 1.7 Å, B₃ at 2.7 Å, which ranks 0.07 J/m² behind: electron barrier 4.95 eV, hole barrier 5.25 eV, dipole +0.71 eV and work of separation 0.23 J/m², with a bare work function of 4.98 eV for B₁₃C₂ and B–F nearest across (its joined cell's furthest atom, of B, moved 0.16 Å)", "another pair of endings ties with the first, in this ranking or in the potential's alone, so its values could have come first"], "bonding": "shortest distance across 2.84 Å (B–F, the film's atom first); contacts within 1.17 times their covalent radii and 0.7 Å of both atoms' shortest: none", "structure": {"cell_A": [[5.589, 0.0, 0.0], [-2.795, 4.841, 0.0], [0.0, 0.0, 43.2]], "symbols": "K F F F Si F F F K K F F F Si F F F K K F F F Si F F F K K F F F Si F F F K B B B C B B B B B B C B B B B B B B C B B B B B B C B B B B B B B C B B B B B B C B B B B", "substrate_atoms": 36, "positions_from_the_learned_potential_A": [[-0.0, 3.22, 6.8], [4.38, 0.69, 6.91], [2.79, 3.44, 6.91], [1.2, 0.69, 6.91], [2.79, 4.84, 7.86], [-1.6, 4.15, 8.86], [-0.0, 1.38, 8.86], [1.59, 4.15, 8.86], [2.79, 1.61, 9.07], [2.79, 4.84, 11.37], [1.59, 2.31, 11.53], [2.79, 0.23, 11.53], [4.0, 2.31, 11.53], [2.79, 1.61, 12.51], [4.0, 0.92, 13.49], [2.79, 3.0, 13.49], [1.59, 0.92, 13.49], [-0.0, 3.23, 13.65], [2.79, 1.61, 15.93], [-1.2, 3.92, 16.09], [-0.0, 1.84, 16.09], [1.2, 3.92, 16.09], [-0.0, 3.23, 17.07], [1.2, 2.53, 18.05], [-0.0, 4.61, 18.05], [-1.2, 2.53, 18.05], [2.79, 4.84, 18.21], [-0.03, 3.16, 20.51], [4.35, 0.75, 21.38], [2.77, 3.69, 20.53], [1.1, 0.83, 21.42], [2.75, 4.56, 21.96], [-1.61, 3.65, 22.61], [-0.13, 0.63, 23.56], [1.56, 3.58, 22.62], [2.83, 1.42, 23.39], [2.71, 2.78, 36.4], [1.08, 2.78, 36.38], [1.89, 1.37, 36.4], [4.69, 0.69, 35.59], [0.42, 1.45, 35.47], [3.37, 1.45, 35.48], [1.9, 4.01, 35.48], [3.36, 3.15, 34.85], [0.43, 3.15, 34.84], [1.9, 0.61, 34.85], [-0.9, 3.92, 34.51], [0.99, 1.78, 33.79], [2.81, 1.77, 33.79], [1.9, 3.36, 33.79], [-0.91, 3.93, 33.07], [0.01, 1.21, 32.46], [3.79, 1.21, 32.46], [1.9, 4.48, 32.46], [-0.89, 3.91, 31.65], [0.47, 4.69, 31.37], [-2.25, 4.7, 31.37], [-0.9, 2.35, 31.37], [0.54, 1.52, 30.77], [3.26, 1.51, 30.76], [1.91, 3.87, 30.76], [1.9, 2.3, 30.48], [3.8, 0.16, 29.67], [0.01, 0.17, 29.72], [-0.89, 1.73, 29.67], [1.8, 2.41, 29.07], [-0.01, 4.47, 28.33], [-1.78, 4.43, 28.45], [-0.94, 2.87, 28.32], [1.79, 2.38, 27.62], [3.17, 3.11, 27.36], [0.47, 3.14, 27.19], [1.85, 0.81, 27.4], [3.29, 0.03, 26.58], [-2.46, 4.84, 26.94], [-1.02, 2.26, 26.55], [4.7, 0.71, 26.21], [-1.97, 3.57, 25.69], [-0.3, 3.6, 25.76], [1.69, 0.21, 25.74], [0.1, 0.19, 25.08]], "relaxed_positions_A": [[-0.0, 3.22, 6.8], [4.38, 0.69, 6.91], [2.79, 3.44, 6.91], [1.2, 0.69, 6.91], [2.79, 4.84, 7.86], [-1.6, 4.15, 8.86], [-0.0, 1.38, 8.86], [1.59, 4.15, 8.86], [2.79, 1.61, 9.07], [2.79, 4.84, 11.37], [1.59, 2.31, 11.53], [2.79, 0.23, 11.53], [4.0, 2.31, 11.53], [2.79, 1.61, 12.51], [4.0, 0.92, 13.49], [2.79, 3.0, 13.49], [1.59, 0.92, 13.49], [0.0, 3.23, 13.65], [2.79, 1.61, 15.93], [-1.2, 3.92, 16.09], [0.0, 1.84, 16.09], [1.2, 3.92, 16.09], [0.0, 3.23, 17.07], [1.2, 2.53, 18.05], [0.0, 4.61, 18.05], [-1.2, 2.53, 18.05], [2.79, 4.84, 18.21], [-0.01, 3.21, 20.49], [4.36, 0.69, 20.72], [2.76, 3.46, 20.65], [1.16, 0.69, 20.67], [2.79, 4.82, 21.67], [-1.57, 4.1, 22.57], [0.01, 1.35, 22.66], [1.6, 4.11, 22.65], [2.79, 1.59, 22.81], [2.68, 2.78, 36.4], [1.05, 2.78, 36.39], [1.86, 1.37, 36.4], [4.66, 0.69, 35.59], [0.39, 1.45, 35.48], [3.34, 1.45, 35.48], [1.86, 4.01, 35.48], [3.33, 3.15, 34.85], [0.4, 3.15, 34.84], [1.86, 0.62, 34.85], [-0.93, 3.92, 34.52], [0.95, 1.78, 33.79], [2.78, 1.78, 33.79], [1.87, 3.36, 33.79], [-0.95, 3.93, 33.07], [-0.02, 1.22, 32.46], [3.75, 1.21, 32.46], [1.87, 4.48, 32.46], [-0.92, 3.92, 31.66], [0.44, 4.7, 31.37], [-2.28, 4.71, 31.37], [-0.93, 2.35, 31.37], [0.51, 1.52, 30.77], [3.23, 1.51, 30.77], [1.87, 3.87, 30.77], [1.87, 2.3, 30.49], [3.77, 0.17, 29.69], [-0.02, 0.17, 29.71], [-0.92, 1.72, 29.69], [1.81, 2.34, 29.07], [-0.02, 4.46, 28.35], [-1.81, 4.43, 28.44], [-0.94, 2.87, 28.35], [1.8, 2.34, 27.62], [3.18, 3.07, 27.36], [0.48, 3.11, 27.24], [1.87, 0.79, 27.36], [3.3, -0.01, 26.59], [-2.43, 4.79, 26.91], [-1.0, 2.23, 26.59], [4.66, 0.7, 26.2], [-1.93, 3.5, 25.7], [-0.27, 3.54, 25.77], [1.73, 0.16, 25.7], [0.08, 0.12, 25.22]], "largest_force_eV_per_A": 0.035}, "run_times": ["structure search with the learned potential PET-MAD and D3 (81 atoms): 322 s on 16 vCPUs (AMD EPYC).", "r²SCAN+rVV10 potentials and edges of a bulk crystal in our DFT code (9 atoms): 5 s on 16 vCPUs (AMD EPYC).", "HSE06 band edges of a bulk crystal in our DFT code (9 atoms): 10 s on 16 vCPUs (AMD EPYC).", "r²SCAN+rVV10 relaxation of a slab in our DFT code, 8 runs (36 to 81 atoms): 42 to 531 s each on 16 vCPUs (Intel Xeon).", "r²SCAN+rVV10 single point of a slab in our DFT code, 7 runs (36 to 81 atoms): 51 to 145 s each on 16 vCPUs (Intel Xeon)."]}